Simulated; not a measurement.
{"series": "added HX (1.5 per nm², or 1/3 for each (1×1) cell of the unreconstructed face), on β-Si₃N₄(10-10) with 4.5 NH₂ and 4.5 NH per nm²", "what_changes": "the halogen X", "about": "These values are gathered from the members' own records, and the series may have further members that aren't given here. A pair of members is compared in the methods that have both. The methods disagree on it if two put it in opposite orders, each by more than any stated margin, and it's otherwise too close to tell if one is within that margin. Signs are counted likewise. A percentage is null where the mean size is within the margin. Agreement between methods doesn't show that they're right.", "quantities": [{"quantity": "the mean energy of HX(g) → HX(surface, split or whole), in eV", "methods_and_checks": ["r²SCAN+rVV10, on the lowest structures that a search on learned potentials and DFT's relaxations found. A mean or a change counts from the starting surface. RPBE, rev-vdW-DF2 and HSE06 are single points on the r²SCAN+rVV10 structures and lattice, and of those only rev-vdW-DF2 has dispersion. The cell keeps the untreated lattice, so a modified layer can be strained. Energies have no zero-point, thermal or spin–orbit terms, and none is a barrier. These values haven't been checked against measurements."], "members": [{"member": "F", "note": "The added atoms lie on the surface, and break none of its back bonds. Still whole: 0 of the 2 HF. Formed, and still on the surface: 2 NH₃.", "r²SCAN+rVV10": -1.63, "RPBE": -1.33, "rev-vdW-DF2": -1.53, "HSE06": -1.43}, {"member": "Cl", "note": "The added atoms lie on the surface, and break none of its back bonds. Still whole: 0 of the 2 HCl. Formed, and still on the surface: 2 NH₃ (2 bonded to an atom of the surface).", "r²SCAN+rVV10": -1.42, "RPBE": -0.91, "rev-vdW-DF2": -1.36, "HSE06": -1.18}], "agreement": {"margin": 0.03, "all methods": {"on_each_member's_sign": {"agree": 2, "disagree": 0}, "on_each_pair's_order": {"agree": 1, "disagree": 0}}, "RPBE against r²SCAN+rVV10": {"on_each_member's_sign": {"agree": 2, "disagree": 0}, "on_each_pair's_order": {"agree": 1, "disagree": 0}, "mean_difference": 0.405, "mean_absolute_difference_as_percent_of_the_mean_size": 26.6, "mean_absolute_difference_in_changes_between_members_as_percent_of_their_mean_size": 100.0}, "rev-vdW-DF2 against r²SCAN+rVV10": {"on_each_member's_sign": {"agree": 2, "disagree": 0}, "on_each_pair's_order": {"agree": 1, "disagree": 0}, "mean_difference": 0.08, "mean_absolute_difference_as_percent_of_the_mean_size": 5.2, "mean_absolute_difference_in_changes_between_members_as_percent_of_their_mean_size": 19.0}, "HSE06 against r²SCAN+rVV10": {"on_each_member's_sign": {"agree": 2, "disagree": 0}, "on_each_pair's_order": {"agree": 1, "disagree": 0}, "mean_difference": 0.22, "mean_absolute_difference_as_percent_of_the_mean_size": 14.4, "mean_absolute_difference_in_changes_between_members_as_percent_of_their_mean_size": 19.0}}}, {"quantity": "the rise of the vacuum level over the slab's inside, in eV", "methods_and_checks": ["r²SCAN+rVV10, on the lowest structures that a search on learned potentials and DFT's relaxations found. A mean or a change counts from the starting surface. RPBE, rev-vdW-DF2 and HSE06 are single points on the r²SCAN+rVV10 structures and lattice, and of those only rev-vdW-DF2 has dispersion. The cell keeps the untreated lattice, so a modified layer can be strained. Energies have no zero-point, thermal or spin–orbit terms, and none is a barrier. These values haven't been checked against measurements."], "members": [{"member": "F", "r²SCAN+rVV10": 0.15, "RPBE": 0.15, "rev-vdW-DF2": 0.14, "HSE06": 0.18}, {"member": "Cl", "r²SCAN+rVV10": 0.89, "RPBE": 0.9, "rev-vdW-DF2": 0.86, "HSE06": 0.91}], "agreement": {"margin": 0.03, "all methods": {"on_each_member's_sign": {"agree": 2, "disagree": 0}, "on_each_pair's_order": {"agree": 1, "disagree": 0}}, "RPBE against r²SCAN+rVV10": {"on_each_member's_sign": {"agree": 2, "disagree": 0}, "on_each_pair's_order": {"agree": 1, "disagree": 0}, "mean_difference": 0.005, "mean_absolute_difference_as_percent_of_the_mean_size": 1.0, "mean_absolute_difference_in_changes_between_members_as_percent_of_their_mean_size": 1.4}, "rev-vdW-DF2 against r²SCAN+rVV10": {"on_each_member's_sign": {"agree": 2, "disagree": 0}, "on_each_pair's_order": {"agree": 1, "disagree": 0}, "mean_difference": -0.02, "mean_absolute_difference_as_percent_of_the_mean_size": 3.8, "mean_absolute_difference_in_changes_between_members_as_percent_of_their_mean_size": 2.7}, "HSE06 against r²SCAN+rVV10": {"on_each_member's_sign": {"agree": 2, "disagree": 0}, "on_each_pair's_order": {"agree": 1, "disagree": 0}, "mean_difference": 0.025, "mean_absolute_difference_as_percent_of_the_mean_size": 4.8, "mean_absolute_difference_in_changes_between_members_as_percent_of_their_mean_size": 1.4}}}, {"quantity": "the energy to take off NH₃(g), in eV", "methods_and_checks": ["r²SCAN+rVV10. Each value is one local removal from the lowest structure that a search found, with ligands from within 5 Å. What stays behind was only relaxed, so a value is an upper bound, and can jump by several eV between members with the atom that was within reach and how well its hole heals. All the methods share those structures, so their agreement doesn't make such a jump a trend in etching. None has been checked against a measurement. RPBE, rev-vdW-DF2 and HSE06 are single points on the r²SCAN+rVV10 structures and lattice, and of those only rev-vdW-DF2 has dispersion. The cell keeps the untreated lattice, so a modified layer can be strained. Energies have no zero-point, thermal or spin–orbit terms, and none is a barrier."], "members": [{"member": "F", "note": "Bonds cut: none. It had 3 of its 3 ligands already.", "r²SCAN+rVV10": 0.49, "RPBE": 0.12, "rev-vdW-DF2": 0.49, "HSE06": 0.28}, {"member": "Cl", "note": "Bonds cut: 1 Si–N. It had 3 of its 3 ligands already.", "r²SCAN+rVV10": 0.89, "RPBE": 0.41, "rev-vdW-DF2": 0.86, "HSE06": 0.68}], "agreement": {"margin": 0.03, "all methods": {"on_each_member's_sign": {"agree": 2, "disagree": 0}, "on_each_pair's_order": {"agree": 1, "disagree": 0}}, "RPBE against r²SCAN+rVV10": {"on_each_member's_sign": {"agree": 2, "disagree": 0}, "on_each_pair's_order": {"agree": 1, "disagree": 0}, "mean_difference": -0.425, "mean_absolute_difference_as_percent_of_the_mean_size": 61.6, "mean_absolute_difference_in_changes_between_members_as_percent_of_their_mean_size": 27.5}, "rev-vdW-DF2 against r²SCAN+rVV10": {"on_each_member's_sign": {"agree": 2, "disagree": 0}, "on_each_pair's_order": {"agree": 1, "disagree": 0}, "mean_difference": -0.015, "mean_absolute_difference_as_percent_of_the_mean_size": 2.2, "mean_absolute_difference_in_changes_between_members_as_percent_of_their_mean_size": 7.5}, "HSE06 against r²SCAN+rVV10": {"on_each_member's_sign": {"agree": 2, "disagree": 0}, "on_each_pair's_order": {"agree": 1, "disagree": 0}, "mean_difference": -0.21, "mean_absolute_difference_as_percent_of_the_mean_size": 30.4, "mean_absolute_difference_in_changes_between_members_as_percent_of_their_mean_size": 0.0}}}]}